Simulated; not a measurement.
{"property": "nucleation of a metal on a surface: a small cluster, flat against heaped", "metal": "W", "atoms": 5, "substrate": "Si(111), with one CH₃ on each top Si atom", "series": ["W clusters on Si(111), with one CH₃ on each top Si atom, by the number of atoms", "Clusters of 5 atoms on Si(111), with one CH₃ on each top Si atom, by the metal", "Clusters of 5 W atoms, by the substrate"], "slab": "The slab was cut from the bulk crystal, with 3 bilayers and an H-capped back. The lowest bilayer and its H are held. Its cell has 99 atoms. A cluster on top may be only metastable, and bindings can't be compared between metals here.", "method": "Plane-wave PAW DFT, with a dipole correction, a 2×2 k-mesh and 0.03 eV of Gaussian smearing, from which the energies are extrapolated to none. r²SCAN+rVV10 (cutoff 510 eV) chose the structures. PBEsol (510 eV) and rev-vdW-DF2 (510 eV) relaxed those again wherever they give a value, with no wider search. All are on r²SCAN+rVV10's lattice. In the DFT code each final energy had a search for lower electronic states with collinear spins, which doesn't try every magnetic order. There is no spin–orbit, zero-point or thermal term, and no vibrations were calculated. The free atom is in each method's lowest state, which needn't be the real atom's.", "search": "The learned potentials PET-MAD-S v1.6.0 and PET-OMat-S v1.0.0 (with D3) and a third one relaxed 486 random, grown and altered starts, and any that split or came within 4.3 Å of its periodic image was dropped. r²SCAN+rVV10 at 450 eV on a 1×1 k-mesh shifted off Γ began to relax 12 of their low structures, and went on with 4, of which 2 had the full settings. A potential also chose some of the relaxations' steps, but every structure here ends on DFT's own forces (at most 0.06 eV/Å, or 0.08 in the other relaxed methods).", "definitions": "A cluster is heaped if an atom sits on top of others, or stands over 1.2 Å above one and clearly further from the slab, so an upright one counts. Any other is called flat, and can be tilted, puckered or even three-dimensional. Either may be a saddle. One under which a bond of the slab has parted counts apart, as reacted. Reactions, alloying and defects weren't searched for. But for their difference, the energies are of the lower of flat and heaped, and a positive binding is a gain.", "known_errors": "This method missed our own marks against measurements. In r²SCAN+rVV10, dimers' binding on metals had a median error of 47% (0.09 eV; always guessing the measured median gives 34%), too strong in 6 of 14, with the right sign in 10 of 11 changes over 0.1 eV. Lone atoms' binding, nearly all on metals, had a median error of 26% (0.53 eV; always guessing the measured median gives 15%), too strong in 21 of 26, with the right sign in 48 of 62 changes over 0.1 eV. Whether the flat cluster of six is the lower gave the observed wetting in 50 of 59 pairs, and wrongly said 'wets' in 9 and 'does not wet' in 0, while guessing that metals alone are wetted gets 50. No nitride, silica or passivated face was among these. A search of twice the effort from another seed, on 25 random pairs of this sort, ended over 0.1 eV lower for 8 of 129 structures and as much higher for 1 (by at most 1.2 eV, or 11% of that one's binding against free atoms). It found 6 forms that the first hadn't, and missed 3. With a denser mesh (and a metal one layer thicker) or a wider sheet, the binding per atom of 12 clusters of four against free atoms moved by at most 0.09 eV (2%). Heaped less flat moved by at most 0.11 eV (10% of its mean size), but for one case whose new search missed the lowest heap, by 2.0 eV.", "doubts": ["Some of these results are doubtful; see the notes after them."], "energies_eV": {"energy per atom over the bulk metal": {"PBEsol": 4.08, "rev-vdW-DF2": 3.91}, "binding per atom, against free atoms": {"PBEsol": 5.07, "rev-vdW-DF2": 4.82}, "binding against two clusters, of 3 and 2 atoms": {"PBEsol": 7.45, "rev-vdW-DF2": 7.13}}, "forms_not_found": {"flat": "Of the flat structures that r²SCAN+rVV10 followed, 3 became heaped."}, "structures_in_r²SCAN+rVV10": {"surface_cell_ang": [[11.53, 0.0], [-5.77, 9.99]], "heaped": {"shape": "three-dimensional", "raised_atoms": 3, "distances_between_neighbours_ang": [2.29, 2.31, 2.35, 2.41, 2.42, 2.46, 2.48, 2.85, 2.85], "each_atom's_nearest_in_the_slab_ang": ["H 2.23, C 2.75", "H 2.12, H 2.14, C 2.35", "H 4.39", "H 4.16", "H 4.07"], "heights_over_the_clean_slab's_highest_atom_but_H_ang": [2.5, 2.16, 4.55, 4.34, 4.32], "largest_move_of_a_slab_atom_but_H_ang": 0.15, "bader_charge_e": 0.18, "atoms'_Hirshfeld_moments_muB": [0.5, 0.0, 0.4, 0.5, 0.4], "moment_of_the_cell_muB": 2.0, "highest_filled_and_lowest_empty_level_on_the_mesh_from_the_vacuum_eV": [-3.59, -3.51], "binding_within_the_cluster_lifted_off_and_frozen_eV": 19.21, "binding_of_that_frozen_cluster_to_the_slab_eV": 1.34, "distance_to_its_periodic_image_ang": 8.6, "atoms_from_its_middle_ang": ["W -0.84 -1.22 -1.07", "W 0.29 0.74 -1.41", "W -1.16 0.14 0.97", "W 0.90 1.38 0.76", "W 0.81 -1.04 0.75"], "nearest_slab_atoms_ang": ["H 1.20 0.60 -3.32", "H -0.49 1.41 -3.29", "H -1.28 -1.03 -3.25", "C 0.58 1.48 -3.63", "H -0.81 -2.78 -3.20", "H 1.03 2.42 -3.31", "C -1.53 -2.05 -3.60", "H -2.54 -2.30 -3.27", "H 1.50 -2.10 -3.13", "H -2.71 0.65 -3.11"]}}, "lone_adatom": {"in_r²SCAN+rVV10": {"each_atom's_nearest_in_the_slab_ang": ["H 2.79, H 2.85, H 2.93"], "heights_over_the_clean_slab's_highest_atom_but_H_ang": [2.78], "largest_move_of_a_slab_atom_but_H_ang": 0.02, "bader_charge_e": 0.05, "atoms'_Hirshfeld_moments_muB": [5.7], "moment_of_the_cell_muB": 6.0, "highest_filled_and_lowest_empty_level_on_the_mesh_from_the_vacuum_eV": [-4.2, -2.97]}}, "free_atom's_unpaired_electrons": {"r²SCAN+rVV10": 6.0, "PBEsol": 6.0, "rev-vdW-DF2": 6.0, "HSE06+D3(BJ)": 6.0}, "bulk_metal_cohesive_energy_eV": {"r²SCAN+rVV10": 8.35, "PBEsol": 9.14, "rev-vdW-DF2": 8.73}, "clean_slab_in_r²SCAN+rVV10": {"band_edges_from_the_vacuum_on_a_3x3_mesh_through_Gamma_eV": [-3.96, -2.72]}, "other_runs": "Those of the lone adatom, the clean slab and the other references are in this pair's record of two atoms, and each smaller cluster's in its own.", "notes_on_the_results": {"doubts": ["With 1, 3 and 4 W a reacted structure lies lower in r²SCAN+rVV10, so the intact ones that the energies use are only metastable.", "The program questioned the state or energy of the heaped cluster of 4 in r²SCAN+rVV10 (reoriented_spins)."]}, "run_times": ["relaxations with a learned potential, and not DFT, 4 runs (104 atoms): 1 to 55 s each on one shared H100.", "search for a cluster's structures on the learned potential PET-MAD-S v1.6.0 (104 atoms): 933 s on 8 vCPUs (AMD EPYC).", "search for a cluster's structures on the learned potential PET-OMat-S v1.0.0 (104 atoms): 767 s on 8 vCPUs (AMD EPYC).", "r²SCAN+rVV10 points of a first look at a cluster (first steps chosen on PET-MAD-S v1.6.0, corrected to them), in the DFT code, 5 runs (104 atoms): 230 to 392 s each on 8 vCPUs (AMD EPYC).", "r²SCAN+rVV10 points of a first look at a cluster (first steps chosen on PET-OMat-S v1.0.0, corrected to them), in the DFT code, 4 runs (104 atoms): 276 to 366 s each on 8 vCPUs (AMD EPYC).", "r²SCAN+rVV10 points of a first look at a cluster, in the DFT code, 3 runs (104 atoms): 181 to 311 s each on 8 vCPUs (AMD EPYC).", "r²SCAN+rVV10 points that relax a cluster (first steps chosen on PET-MAD-S v1.6.0, corrected to them), in the DFT code, 2 runs (104 atoms): 165 to 468 s each on 8 vCPUs (AMD EPYC).", "r²SCAN+rVV10 points that relax a cluster, in the DFT code, 2 runs (104 atoms): 26 to 30 s each on 8 vCPUs (AMD EPYC).", "r²SCAN+rVV10 points that relax a cluster, with the search for lower states (first steps chosen on PET-MAD-S v1.6.0, corrected to them), in the DFT code, 2 runs (104 atoms): 474 to 714 s each on 16 vCPUs (AMD EPYC).", "PBEsol points that relax a cluster, with the search for lower states (first steps chosen on PET-MAD-S v1.6.0, corrected to them), in the DFT code (104 atoms): 987 s on 16 vCPUs (Intel Xeon).", "rev-vdW-DF2 points that relax a cluster, with the search for lower states (first steps chosen on PET-MAD-S v1.6.0, corrected to them), in the DFT code (104 atoms): 591 s on 16 vCPUs (AMD EPYC).", "r²SCAN+rVV10 single points of a cluster lifted off its slab, with the search for lower states, in the DFT code (5 atoms): 251 s on 8 vCPUs (AMD EPYC)."]}